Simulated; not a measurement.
{"formula": "La5Pd2As", "space_group": "I4/mcm", "property": "magnetic ground state among collinear orders", "method": {"name": "r²SCAN", "program": "dft", "known_error": "On metals with no moment on V to Ni or in an f shell in our tests, it told rightly whether a magnet has a net moment or is an antiferromagnet in 4 of 7, gave moments to 7 of 18 that have no magnetic order, and made weak magnets' moments several times too large. Its competing phases and elements may have used any of our builds. Put on one zero, their energies agreed within 0.13 meV per atom in nine of ten, but about one magnetic run in fifty ended in another state."}, "notes": ["The moments are spins alone, and a site's is that within a sphere whose radius is about 0.4 of its atom's shortest bond.", "A label such as La1 counts that element's sites, in the structure's order.", "The polarisation is averaged over about 0.1 eV."], "caution": "Some of these results are doubtful; see the notes after them.", "structure": {"cell": {"a": 8.221, "c": 13.316}, "sites": [["La", "4c", 0, 0, 0], ["La", "16l", 0.1592, 0.6592, 0.1459], ["Pd", "8h", 0.3673, 0.8673, 0], ["As", "4a", 0, 0, 0.25]], "relaxed_in": "r²SCAN", "starting_structure": "a guess, made by putting other elements into a structure that a learned potential had relaxed, and scaling its cell"}, "values": {"magnetic_order": "ferromagnetic", "kind_of_order_is_decided_in_this_method": false, "net_moment_μB_per_formula_unit": 0.58, "magnetisation_T": 0.03, "site_moments_μB": {"La1": -0.04, "La2": 0.06}, "spin_polarisation_at_fermi_level_percent": 5, "list_of_orders": [{"order": "parallel spins", "energy_meV_per_magnetic_atom": 0}, {"order": "no moments", "energy_meV_per_magnetic_atom": 2.2}]}, "ground_state": {"method": "r²SCAN", "program": "dft", "energy_above_hull_meV_per_atom": 98}, "notes_on_the_results": {"notes": ["By their coarse meshes of k-points, the list's energies can be several meV off.", "The magnetic order is undecided, since the lowest states are too close to rank with confidence. One of them has no moments, and the values are for another. DFT often gives a metal weak moments that the real one lacks, so this one's may not be real.", "This is the lowest state found from eight collinear starts. The list's distances and energies, per La, are from rougher runs with fewer k-points, on the structure relaxed from parallel spins. With the full k-points, and relaxed only where that promised a gain, the best other state lies 1.0 meV per La higher."]}}